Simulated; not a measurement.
{"material": "Pnma Sb₂S₃(100) on F-43m BP(110)", "family": "junctions of semiconductors and insulators", "design": {"substrate": "BP", "film": "Sb2S3", "fit": 1}, "method": "One abrupt interface between two stoichiometric slabs in vacuum, at 0 K, with the film strained to the substrate. Indices are on the axes of each space group's standard setting. Each crystal was relaxed beforehand in r²SCAN+rVV10 in VASP. The learned potential PET-MAD ranked its faces and endings, and with D3 chose the arrangement, and but for magnetic metals and some other magnets set the film's thinning and inner displacements and each slab's far face, which DFT holds as they are. r²SCAN+rVV10 in our DFT code (PAW, 480 eV, dipole correction) relaxed up to 6 Å on each side of the interface, and the same atoms of each slab alone, for up to three pairs of endings. The values are those of the pair with the highest work of separation less the cost of its two cuts, which is the potential's less what the bare slabs gain in DFT. Band edges are those of the unstrained bulk crystals in HSE06, plus any spin–orbit shift from r²SCAN in VASP, lined up by the atoms' potentials in each slab's middle, and followed to the interface along any field there.", "check_against_measurements": {"summary": "The valence offsets were compared with published measurements on 103 pairs, whatever face was measured, and the conduction offsets on 40, many of them derived from measured gaps. They were 0.91 and 0.93 eV off (root mean square). Half of the valence offsets were within 0.38 eV, but 19 missed by over 1 eV, and the worst by 3.9 eV. Sorted afterwards, those with a face that is said to be made neutral by a partly filled plane, or with a warning of a field, did no better than predicting no change, and those with a gap of over 6 eV were about 1.2 eV off. The work and the dipole are unchecked. About a fifth of the library was added after this comparison: most of its magnets, ordered alloys and semimetals, every crystal of over 24 atoms, and those with Pr, Nd or a noble gas.", "properties": {"valence offset": {"bar": "missed, with a mean error in a change of 0.92 eV, against a bar of 0.35 and 1.76 for predicting no change", "least_change_taken_as_resolved": "0.95 eV"}, "conduction offset": {"bar": "missed, with a mean error in a change of 0.70 eV, against a bar of 0.35 and 1.42 for predicting no change", "least_change_taken_as_resolved": "0.95 eV"}}}, "known_limit": "Our DFT code often warns that a k-mesh, which is shifted off Γ, lacks the crystal's symmetry. For 107 bulk crystals with that warning, the HSE06 gaps were within 0.1 eV of VASP's. Its effect on the slabs is untested.", "warnings": ["Nothing tests how far the two crystals would react in time, or whether this interface could be grown. Other faces, endings or oxygen contents can give very different values."], "caution": "Some of these results are doubtful; see the notes after them.", "substrate": {"formula": "BP", "space_group": "F-43m", "lattice_lengths_A": [4.527, 4.527, 4.527], "face": "(110)", "cells_in_the_ending": 1, "outer_planes_before_relaxing": "BP, BP at 1.6 Å", "on_the_relaxed_bare_face": "each element's outermost atom lies at a depth of 0.0 Å for P and 0.5 Å for B", "hse06_gap_eV": 1.95, "r2scan_rvv10_gap_without_spin_orbit_coupling_eV": 1.38, "spin_orbit_coupling_included": false, "bare_ionisation_energy_eV": 6.09, "bare_electron_affinity_eV": 4.14}, "film": {"formula": "Sb2S3", "space_group": "Pnma", "lattice_lengths_A": [11.443, 3.839, 11.22], "face": "(100)", "cells_in_the_ending": 1, "outer_planes_before_relaxing": "S, SbS at 0.8 Å, SbS at 1.9 Å, SbS at 2.8 Å", "on_the_relaxed_bare_face": "each element's outermost atom lies at a depth of 0.0 Å for S and 0.7 Å for Sb", "note": "The lattice lengths are the unstrained crystal's, and the bare levels the strained film's.", "hse06_gap_eV": 1.78, "r2scan_rvv10_gap_without_spin_orbit_coupling_eV": 1.47, "spin_orbit_coupling_included": true, "bare_ionisation_energy_eV": 5.78, "bare_electron_affinity_eV": 4.0}, "fit": "2 cells of Sb₂S₃(100) on 6 of BP(110), with [010] along [1-1-1], in 86.9 Å² and 248 atoms; the film is strained by +2.1% and −1.2% in the plane and −0.3% along its normal", "values": {"valence_offset_eV": -0.03, "conduction_offset_eV": -0.19, "work_of_separation_J_per_m2": 0.83, "shortest_distance_across_A": 1.9, "interface_dipole_eV": -0.33, "alignment": "between types I and II, as the two valence edges are nearly level"}, "standard_errors": {}, "definitions": {"valence_offset_eV": "The film's valence edge less the substrate's.", "conduction_offset_eV": "The film's conduction edge less the substrate's.", "work_of_separation_J_per_m2": "The energy to part the interface into two relaxed slabs, with the film still strained.", "shortest_distance_across_A": "The shortest distance between an atom of the substrate and one of the film.", "interface_dipole_eV": "How far joining raises the film's levels against the substrate's, from where a common vacuum level puts them."}, "search": ["the learned potential PET-MAD, with D3's dispersion, relaxed 32 placings, and has a work of separation of 0.94 J/m² for this one", "BP ends, before relaxing and in one cell of its face, in BP, BP at 1.6 Å", "Sb₂S₃ ends, before relaxing and in one cell of its face, in S, SbS at 0.8 Å, SbS at 1.9 Å, SbS at 2.8 Å"], "other_endings": [], "bonding": "shortest distance across 1.90 Å (S–B, the film's atom first); contacts within 1.17 times their covalent radii and 0.7 Å of both atoms' shortest: S–B 4.6 per nm² at 1.90–2.00 Å, Sb–B 1.2 per nm² at 2.33 Å, Sb–P 2.3 per nm² at 2.61–2.66 Å", "structure": {"cell_A": [[6.402, 4.527, 0.0], [-6.402, 9.054, 0.0], [0.0, 0.0, 60.48]], "symbols": "B P B P B P B P B P B P B P B P B P B P B P B P B P B P B P B P B P B P B P B P B P B P B P B P B P B P B P B P B P B P B P B P B P B P B P B P B P B P B P B P B P B P B P B P B P B P B P B P B P B P B P B P B P B P B P B P B P B P B P B P B P B P B P B P B P B P B P B P B P B P B P B P B P B P B P B P B P B P B P B P B P B P B P B P S Sb S S Sb Sb S S Sb S S Sb S S Sb Sb S S Sb S S Sb S S Sb Sb S S Sb S S Sb S S Sb Sb S S Sb S S Sb S S Sb Sb S S Sb S S Sb S S Sb Sb S S Sb S S Sb S S Sb Sb S S Sb S S Sb S S Sb Sb S S Sb S", "substrate_atoms": 168, "positions_from_the_learned_potential_A": [[-1.6, 6.56, 8.36], [-3.2, 5.61, 7.89], [-3.2, 4.53, 9.61], [-1.6, 7.95, 9.63], [-1.6, 6.79, 11.24], [-3.2, 5.66, 11.23], [-3.2, 4.53, 12.83], [-1.6, 7.92, 12.83], [-1.6, 6.79, 14.43], [-3.2, 5.66, 14.43], [-3.2, 4.53, 16.04], [-1.6, 7.92, 16.04], [-1.6, 6.79, 17.64], [-3.2, 5.66, 17.64], [-3.2, 4.53, 19.24], [-1.6, 7.92, 19.24], [-1.6, 6.79, 20.84], [-3.2, 5.66, 20.84], [-3.2, 4.53, 22.44], [-1.6, 7.92, 22.44], [-1.6, 6.79, 24.04], [-3.2, 5.66, 24.04], [-3.2, 4.54, 25.66], [-1.6, 7.9, 25.65], [-1.6, 6.79, 27.31], [-3.22, 5.68, 27.27], [3.14, 9.05, 28.83], [-1.65, 7.98, 28.91], [-1.6, 11.08, 8.36], [-3.2, 10.14, 7.89], [-3.2, 9.06, 9.61], [4.8, 3.43, 9.63], [-1.6, 11.32, 11.24], [-3.2, 10.18, 11.23], [-3.2, 9.05, 12.83], [-1.6, 12.45, 12.83], [-1.6, 11.32, 14.43], [-3.2, 10.19, 14.43], [-3.2, 9.05, 16.04], [4.8, 3.4, 16.04], [-1.6, 11.32, 17.64], [-3.2, 10.19, 17.64], [-3.2, 9.05, 19.24], [4.8, 3.4, 19.24], [-1.6, 11.32, 20.84], [-3.2, 10.19, 20.84], [-3.2, 9.05, 22.44], [4.8, 3.4, 22.44], [-1.6, 11.32, 24.03], [-3.2, 10.18, 24.03], [-3.2, 9.03, 25.61], [4.8, 3.4, 25.62], [-1.62, 11.31, 27.21], [-3.21, 10.17, 27.18], [-3.26, 9.05, 28.75], [-1.63, 12.4, 28.83], [1.6, 2.03, 8.36], [0.0, 1.09, 7.89], [0.0, 0.0, 9.61], [1.6, 3.43, 9.63], [1.6, 2.26, 11.24], [0.0, 1.13, 11.23], [0.0, 0.0, 12.83], [1.6, 3.4, 12.83], [1.6, 2.26, 14.43], [-0.0, 1.13, 14.43], [0.0, 0.0, 16.04], [1.6, 3.4, 16.04], [1.6, 2.26, 17.64], [-0.0, 1.13, 17.64], [0.0, 0.0, 19.24], [1.6, 3.4, 19.24], [1.6, 2.26, 20.84], [-0.0, 1.13, 20.84], [0.0, 0.0, 22.44], [1.6, 3.4, 22.44], [1.6, 2.26, 24.02], [-0.0, 1.13, 24.03], [-0.0, 13.58, 25.63], [1.59, 3.4, 25.61], [1.61, 2.25, 27.17], [0.0, 1.13, 27.22], [0.02, 13.55, 28.8], [1.68, 3.36, 28.77], [1.6, 6.56, 8.36], [0.0, 5.61, 7.89], [0.0, 4.53, 9.61], [1.6, 7.95, 9.63], [1.6, 6.79, 11.24], [0.0, 5.66, 11.23], [-0.0, 4.53, 12.83], [1.6, 7.92, 12.83], [1.6, 6.79, 14.43], [-0.0, 5.66, 14.43], [-0.0, 4.53, 16.04], [1.6, 7.92, 16.04], [1.6, 6.79, 17.64], [-0.0, 5.66, 17.64], [-0.0, 4.53, 19.24], [1.6, 7.92, 19.24], [1.6, 6.79, 20.84], [-0.0, 5.66, 20.84], [-0.0, 4.53, 22.44], [1.6, 7.92, 22.44], [1.6, 6.79, 24.03], [-0.0, 5.66, 24.05], [-0.01, 4.53, 25.67], [1.6, 7.92, 25.63], [1.59, 6.78, 27.22], [0.02, 5.66, 27.29], [0.05, 4.47, 28.9], [1.57, 7.88, 28.83], [1.6, 11.08, 8.36], [0.0, 10.14, 7.89], [0.0, 9.06, 9.61], [-4.8, 7.95, 9.63], [1.6, 11.32, 11.24], [0.0, 10.18, 11.23], [-0.0, 9.05, 12.83], [-4.8, 7.92, 12.83], [1.6, 11.32, 14.43], [0.0, 10.19, 14.43], [-0.0, 9.05, 16.04], [-4.8, 7.92, 16.04], [-4.8, 6.79, 17.64], [0.0, 10.19, 17.64], [-0.0, 9.05, 19.24], [-4.8, 7.92, 19.24], [1.6, 11.32, 20.84], [0.0, 10.19, 20.84], [-0.0, 9.05, 22.44], [-4.8, 7.92, 22.44], [1.6, 11.31, 24.03], [-0.0, 10.18, 24.03], [-0.0, 9.05, 25.63], [-4.8, 7.92, 25.62], [-4.8, 6.8, 27.23], [-0.0, 10.23, 27.22], [-0.02, 8.84, 28.53], [-4.81, 7.88, 28.84], [4.8, 6.56, 8.36], [3.2, 5.61, 7.89], [3.2, 4.53, 9.61], [-1.6, 3.43, 9.63], [4.8, 6.79, 11.24], [3.2, 5.66, 11.23], [3.2, 4.53, 12.83], [-1.6, 3.4, 12.83], [-1.6, 2.26, 14.43], [3.2, 5.66, 14.43], [3.2, 4.53, 16.04], [-1.6, 3.4, 16.04], [-1.6, 2.26, 17.64], [3.2, 5.66, 17.64], [3.2, 4.53, 19.24], [-1.6, 3.4, 19.24], [-1.6, 2.26, 20.84], [3.2, 5.66, 20.84], [3.2, 4.53, 22.44], [-1.6, 3.4, 22.44], [-1.6, 2.27, 24.04], [3.2, 5.66, 24.03], [3.2, 4.53, 25.63], [-1.6, 3.4, 25.65], [4.81, 6.77, 27.24], [3.2, 5.68, 27.22], [3.22, 4.52, 28.76], [-1.62, 3.44, 28.79], [1.49, 9.57, 52.59], [-2.38, 4.84, 51.93], [-4.93, 8.46, 51.82], [3.51, 6.71, 50.79], [0.48, 10.99, 50.63], [-0.07, 1.58, 49.96], [-2.88, 5.56, 49.65], [5.5, 3.89, 48.92], [2.9, 7.56, 48.57], [-0.89, 2.74, 47.9], [0.69, 10.71, 46.91], [-5.09, 8.71, 46.26], [-2.54, 5.07, 45.98], [5.08, 4.49, 45.14], [1.56, 9.46, 44.88], [-0.99, 2.94, 44.26], [-4.53, 7.91, 44.0], [3.1, 7.33, 43.17], [-0.76, 12.73, 42.88], [-0.13, 1.7, 42.23], [1.48, 9.61, 41.2], [-2.35, 4.8, 40.56], [-4.89, 8.46, 40.27], [3.48, 6.77, 39.44], [0.61, 10.86, 39.17], [-0.04, 1.54, 38.56], [-2.9, 5.61, 38.3], [5.47, 3.93, 37.47], [2.92, 7.59, 37.18], [-0.9, 2.78, 36.53], [0.66, 10.76, 35.59], [-5.0, 8.53, 35.05], [-2.45, 4.85, 34.25], [5.11, 4.44, 33.42], [1.5, 9.52, 33.62], [-1.82, 3.41, 31.34], [-4.35, 7.94, 32.73], [-3.31, 5.24, 30.61], [-0.15, 12.26, 31.51], [0.22, 0.98, 30.43], [-1.71, 7.3, 52.59], [0.82, 7.11, 51.93], [-1.73, 10.73, 51.82], [0.31, 4.45, 50.79], [-2.72, 8.73, 50.63], [3.13, 3.84, 49.96], [0.32, 7.82, 49.65], [2.29, 1.63, 48.92], [-0.3, 5.29, 48.57], [2.31, 5.0, 47.9], [-2.51, 8.44, 46.91], [-1.89, 10.98, 46.26], [0.66, 7.34, 45.98], [1.88, 2.23, 45.14], [-1.64, 7.2, 44.88], [2.21, 5.2, 44.26], [-1.33, 10.17, 44.0], [-0.1, 5.07, 43.17], [-3.97, 10.47, 42.88], [3.07, 3.96, 42.23], [-1.72, 7.34, 41.2], [0.85, 7.06, 40.56], [-1.69, 10.72, 40.27], [0.28, 4.51, 39.44], [-2.59, 8.6, 39.17], [3.16, 3.8, 38.56], [0.3, 7.88, 38.3], [2.27, 1.67, 37.47], [-0.28, 5.32, 37.18], [2.3, 5.04, 36.53], [-2.57, 8.27, 35.64], [-2.43, 11.5, 34.33], [0.64, 7.4, 34.7], [1.72, 2.89, 33.15], [-1.66, 7.27, 33.61], [1.88, 5.18, 32.32], [-1.45, 10.04, 32.61], [-0.08, 5.3, 30.68], [-3.61, 10.67, 30.4], [3.45, 5.4, 30.46]], "relaxed_positions_A": [[-1.6, 6.56, 8.36], [-3.2, 5.61, 7.89], [-3.2, 4.53, 9.61], [-1.6, 7.95, 9.63], [-1.6, 6.79, 11.24], [-3.2, 5.66, 11.23], [-3.2, 4.53, 12.83], [-1.6, 7.92, 12.83], [-1.6, 6.79, 14.43], [-3.2, 5.66, 14.43], [-3.2, 4.53, 16.04], [-1.6, 7.92, 16.04], [-1.6, 6.79, 17.64], [-3.2, 5.66, 17.64], [-3.2, 4.53, 19.24], [-1.6, 7.92, 19.24], [-1.6, 6.79, 20.84], [-3.2, 5.66, 20.84], [-3.2, 4.53, 22.44], [-1.6, 7.92, 22.44], [-1.6, 6.79, 24.05], [-3.2, 5.66, 24.05], [-3.21, 4.53, 25.66], [-1.6, 7.9, 25.66], [-1.61, 6.79, 27.32], [-3.22, 5.67, 27.27], [3.15, 9.04, 28.85], [-1.66, 7.98, 28.93], [-1.6, 11.08, 8.36], [-3.2, 10.14, 7.89], [-3.2, 9.06, 9.61], [4.8, 3.43, 9.63], [-1.6, 11.32, 11.24], [-3.2, 10.18, 11.23], [-3.2, 9.05, 12.83], [-1.6, 12.45, 12.83], [-1.6, 11.32, 14.43], [-3.2, 10.19, 14.43], [-3.2, 9.05, 16.04], [4.8, 3.4, 16.04], [-1.6, 11.32, 17.64], [-3.2, 10.19, 17.64], [-3.2, 9.05, 19.24], [4.8, 3.4, 19.24], [-1.6, 11.32, 20.84], [-3.2, 10.19, 20.84], [-3.2, 9.05, 22.44], [4.8, 3.4, 22.44], [-1.6, 11.32, 24.03], [-3.2, 10.18, 24.03], [-3.2, 9.04, 25.63], [4.8, 3.4, 25.62], [-1.61, 11.31, 27.22], [-3.21, 10.18, 27.2], [-3.29, 9.07, 28.8], [-1.61, 12.43, 28.81], [1.6, 2.03, 8.36], [0.0, 1.09, 7.89], [0.0, 0.0, 9.61], [1.6, 3.43, 9.63], [1.6, 2.26, 11.24], [0.0, 1.13, 11.23], [0.0, 0.0, 12.83], [1.6, 3.4, 12.83], [1.6, 2.26, 14.43], [0.0, 1.13, 14.43], [0.0, 0.0, 16.04], [1.6, 3.4, 16.04], [1.6, 2.26, 17.64], [0.0, 1.13, 17.64], [0.0, 0.0, 19.24], [1.6, 3.4, 19.24], [1.6, 2.26, 20.84], [0.0, 1.13, 20.84], [0.0, 0.0, 22.44], [1.6, 3.4, 22.44], [1.6, 2.27, 24.03], [-0.0, 1.14, 24.03], [-0.0, 13.58, 25.63], [1.6, 3.41, 25.61], [1.61, 2.26, 27.18], [0.0, 1.15, 27.21], [-0.0, 13.59, 28.78], [1.67, 3.35, 28.79], [1.6, 6.56, 8.36], [0.0, 5.61, 7.89], [0.0, 4.53, 9.61], [1.6, 7.95, 9.63], [1.6, 6.79, 11.24], [0.0, 5.66, 11.23], [0.0, 4.53, 12.83], [1.6, 7.92, 12.83], [1.6, 6.79, 14.43], [0.0, 5.66, 14.43], [0.0, 4.53, 16.04], [1.6, 7.92, 16.04], [1.6, 6.79, 17.64], [0.0, 5.66, 17.64], [0.0, 4.53, 19.24], [1.6, 7.92, 19.24], [1.6, 6.79, 20.84], [0.0, 5.66, 20.84], [0.0, 4.53, 22.44], [1.6, 7.92, 22.44], [1.6, 6.8, 24.04], [-0.0, 5.66, 24.06], [-0.01, 4.53, 25.68], [1.6, 7.92, 25.65], [1.59, 6.79, 27.25], [0.01, 5.66, 27.33], [0.05, 4.46, 28.94], [1.57, 7.87, 28.9], [1.6, 11.08, 8.36], [0.0, 10.14, 7.89], [0.0, 9.06, 9.61], [-4.8, 7.95, 9.63], [1.6, 11.32, 11.24], [0.0, 10.18, 11.23], [0.0, 9.05, 12.83], [-4.8, 7.92, 12.83], [1.6, 11.32, 14.43], [0.0, 10.19, 14.43], [0.0, 9.05, 16.04], [-4.8, 7.92, 16.04], [-4.8, 6.79, 17.64], [0.0, 10.19, 17.64], [0.0, 9.05, 19.24], [-4.8, 7.92, 19.24], [1.6, 11.32, 20.84], [0.0, 10.19, 20.84], [0.0, 9.05, 22.44], [-4.8, 7.92, 22.44], [1.6, 11.31, 24.04], [-0.0, 10.18, 24.04], [-0.0, 9.04, 25.64], [-4.8, 7.92, 25.63], [-4.81, 6.79, 27.24], [-0.0, 10.21, 27.23], [-0.03, 8.82, 28.54], [-4.84, 7.92, 28.82], [4.8, 6.56, 8.36], [3.2, 5.61, 7.89], [3.2, 4.53, 9.61], [-1.6, 3.43, 9.63], [4.8, 6.79, 11.24], [3.2, 5.66, 11.23], [3.2, 4.53, 12.83], [-1.6, 3.4, 12.83], [-1.6, 2.26, 14.43], [3.2, 5.66, 14.43], [3.2, 4.53, 16.04], [-1.6, 3.4, 16.04], [-1.6, 2.26, 17.64], [3.2, 5.66, 17.64], [3.2, 4.53, 19.24], [-1.6, 3.4, 19.24], [-1.6, 2.26, 20.84], [3.2, 5.66, 20.84], [3.2, 4.53, 22.44], [-1.6, 3.4, 22.44], [-1.6, 2.27, 24.05], [3.2, 5.66, 24.04], [3.2, 4.54, 25.64], [-1.6, 3.41, 25.66], [4.8, 6.79, 27.27], [3.21, 5.68, 27.24], [3.21, 4.51, 28.79], [-1.62, 3.44, 28.85], [1.49, 9.54, 52.54], [-2.39, 4.82, 51.88], [-4.93, 8.43, 51.77], [3.51, 6.68, 50.74], [0.48, 10.96, 50.57], [-0.08, 1.55, 49.91], [-2.88, 5.53, 49.6], [5.49, 3.87, 48.87], [2.9, 7.53, 48.51], [-0.89, 2.71, 47.85], [0.68, 10.68, 46.85], [-5.1, 8.69, 46.21], [-2.55, 5.05, 45.93], [5.08, 4.46, 45.09], [1.55, 9.43, 44.83], [-1.0, 2.91, 44.21], [-4.53, 7.88, 43.94], [3.1, 7.3, 43.12], [-0.77, 12.7, 42.83], [-0.13, 1.67, 42.18], [1.48, 9.58, 41.14], [-2.36, 4.77, 40.51], [-4.89, 8.43, 40.22], [3.48, 6.74, 39.38], [0.61, 10.83, 39.12], [-0.05, 1.51, 38.51], [-2.91, 5.58, 38.25], [5.47, 3.9, 37.42], [2.92, 7.56, 37.12], [-0.91, 2.75, 36.48], [0.71, 10.69, 35.6], [-5.02, 8.49, 35.05], [-2.4, 4.85, 34.08], [5.03, 4.46, 33.41], [1.4, 9.52, 33.54], [-1.82, 3.63, 31.5], [-4.43, 7.92, 32.71], [-3.33, 5.36, 30.58], [-0.24, 12.28, 31.47], [0.15, 1.02, 30.42], [-1.72, 7.27, 52.54], [0.81, 7.08, 51.88], [-1.73, 10.7, 51.77], [0.3, 4.42, 50.74], [-2.72, 8.7, 50.57], [3.12, 3.81, 49.91], [0.32, 7.79, 49.6], [2.29, 1.6, 48.87], [-0.3, 5.26, 48.51], [2.31, 4.97, 47.85], [-2.52, 8.42, 46.85], [-1.9, 10.95, 46.21], [0.65, 7.31, 45.93], [1.88, 2.2, 45.09], [-1.65, 7.17, 44.83], [2.2, 5.17, 44.21], [-1.33, 10.14, 43.94], [-0.1, 5.04, 43.12], [-3.97, 10.44, 42.83], [3.07, 3.93, 42.18], [-1.72, 7.31, 41.14], [0.85, 7.04, 40.51], [-1.69, 10.7, 40.22], [0.28, 4.48, 39.38], [-2.6, 8.57, 39.12], [3.15, 3.77, 38.51], [0.3, 7.85, 38.25], [2.27, 1.64, 37.42], [-0.28, 5.3, 37.12], [2.3, 5.02, 36.48], [-2.56, 8.27, 35.56], [-2.43, 11.5, 34.42], [0.62, 7.33, 34.58], [1.69, 2.85, 33.29], [-1.68, 7.27, 33.5], [2.04, 5.12, 32.41], [-1.39, 10.08, 32.66], [-0.0, 5.31, 30.75], [-3.73, 10.65, 30.45], [3.43, 5.45, 30.43]], "largest_force_eV_per_A": 0.068}, "notes_on_the_results": {"warnings": ["The joined cell has next to no gap in r²SCAN, so the offsets depend on how the states there are filled.", "The joined cell has rearranged, moving an atom of S in Sb₂S₃ by 2.8 Å, and another search could end elsewhere.", "The crystals have begun to react or mix, and the values include that. These atoms have lost at least half of their shortest bonds to their own crystal, and are bonded to the other: 1 S of Sb₂S₃ (from Sb to B) and 1 Sb of Sb₂S₃ (from S to B)."]}, "run_times": ["structure search with the learned potential PET-MAD and D3 (248 atoms): 1,018 s on 16 vCPUs (AMD EPYC).", "r²SCAN+rVV10 potentials and edges of a bulk crystal in our DFT code, 2 runs (2 to 20 atoms): 6 s each on 16 vCPUs (AMD EPYC, Intel Xeon).", "HSE06 band edges of a bulk crystal in our DFT code, 2 runs (2 to 20 atoms): 7 to 18 s each on 16 vCPUs (AMD EPYC, Intel Xeon).", "r²SCAN+rVV10 relaxation of a slab in our DFT code, 3 runs (80 to 248 atoms): 71 to 712 s each on 16 vCPUs (Intel Xeon).", "r²SCAN+rVV10 single point of a slab in our DFT code, 3 runs (80 to 248 atoms): 62 to 260 s each on 16 vCPUs (AMD EPYC, Intel Xeon)."]}